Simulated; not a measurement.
{"property": "segregation of a dopant, solute or vacancy to a planar fault", "host": "Ag", "host_structure": "fcc", "fault": "top of the slip by 1/6[1 1 -2] on (1 1 1)", "guest": "La on a site of Ag", "series": ["Guests on sites of Ag at the top of the slip by 1/6[1 1 -2] on (1 1 1) in fcc Ag"], "definition": "A segregation energy is that of the cell with the guest at a site, less that with it at the reference, 10.7 Å from the fault's middle. A negative one means that the fault binds the guest. The crystal has slipped by 0.52 of the vector, where its energy is highest, so a negative one lowers the barrier to slip.", "method": "r²SCAN in our DFT code, with plane waves and PAW, in a fixed periodic cell of 108 sites, in which the faults lie 21 Å apart and the guest 10.1 Å from its images. The learned potential PET-MAD, which knows no charge, relaxed 15 starts, with the guest or its neighbours pushed off each site. r²SCAN relaxed every atom, from each ideal site, keeping each start's symmetry, with each atomic plane's centre held sideways. The plane waves faded out smoothly about a cutoff of 420 eV, with Gaussian smearing of 0.2 eV, and energies are taken to zero width. It was relaxed on 4×4×1 k-points, and its energy is on 6×6×2. Our DFT code's search for lower electronic states ran on each final structure, on the coarser mesh, and included magnetic ones. PBEsol and RPBE repeated the main sites as single points on r²SCAN's structures, at 330 and 330 eV. The structures were scaled by 0.988 for PBEsol and 1.026 for RPBE, which brings the pure host to that functional's own volume. As one of a random few per cent, r²SCAN's single points were repeated in VASP 6.6.1, at 520 eV and from our DFT code's moments, on the coarser mesh and with our DFT code's change to the finer one added. There is no spin–orbit coupling, and no vibration or temperature. Neighbours are listed out to 3.54 Å, or to 1.22 times the nearest one's distance if that is more.", "known_errors": "These segregation energies haven't been checked against measurements. Wider or longer cells, or denser k-meshes, moved the energies of ten substitutional solutes in nonmagnetic elemental metals by 0.005 eV (5%) on average, and at most by 0.02. Larger cells weren't tried in compounds. A search with three times the starts and no symmetry changed one of 13 cases drawn at random, none of them an interstitial, by over 0.01 eV. That was Ni in TiN, by 0.06, which can leave its site in several directions. A metal's expansion is an estimate, corrected by the finer mesh's stress and a guessed stiffness, and can differ by 0.05 Å from its relaxed structure's.", "segregation_energy_on_the_site_nearest_the_fault's_middle_eV": {"r2SCAN": -0.16, "PBEsol": -0.173, "RPBE": -0.133, "r2SCAN in VASP": -0.161}, "agreement": "The methods agree on the sign. They span 0.04, or 26% of their mean size.", "sites": [{"height_ang": -1.22, "segregation_energy_eV": {"r2SCAN": -0.16, "PBEsol": -0.173, "RPBE": -0.133, "r2SCAN in VASP": -0.161}, "r2SCAN": {"without_the_guest": {"neighbours_ang": "2 Ag at 2.839, 9 Ag at 2.904, 1 Ag at 3.479, 1 Ag at 3.527", "bader_charge_e": 0.0}, "neighbours_ang": "4 Ag at 2.998, 4 Ag at 3.038, 2 Ag at 3.088, 1 Ag at 3.094, 1 Ag at 3.416, 1 Ag at 3.449", "move_off_the_site_ang": 0.08, "bader_charge_e": 1.45, "segregation_on_the_coarser_mesh_eV": -0.156}}, {"height_ang": -3.59, "segregation_energy_eV": {"r2SCAN": -0.029, "PBEsol": -0.029, "RPBE": -0.025, "r2SCAN in VASP": -0.03}, "r2SCAN": {"without_the_guest": {"neighbours_ang": "12 Ag at 2.903", "bader_charge_e": 0.0}, "neighbours_ang": "4 Ag at 3.013, 2 Ag at 3.020, 2 Ag at 3.051, 3 Ag at 3.065, 1 Ag at 3.071", "move_off_the_site_ang": 0.03, "bader_charge_e": 1.44, "segregation_on_the_coarser_mesh_eV": -0.025}}, {"height_ang": -5.96, "segregation_energy_eV": {"r2SCAN": -0.002}, "r2SCAN": {"without_the_guest": {"neighbours_ang": "12 Ag at 2.903", "bader_charge_e": 0.0}, "neighbours_ang": "6 Ag at 3.016, 6 Ag at 3.055", "move_off_the_site_ang": 0.0, "bader_charge_e": 1.44, "segregation_on_the_coarser_mesh_eV": 0.005}}, {"height_ang": -8.33, "segregation_energy_eV": {"r2SCAN": 0.001}, "r2SCAN": {"without_the_guest": {"neighbours_ang": "12 Ag at 2.903", "bader_charge_e": 0.0}, "neighbours_ang": "6 Ag at 3.017, 6 Ag at 3.052", "move_off_the_site_ang": 0.0, "bader_charge_e": 1.44, "segregation_on_the_coarser_mesh_eV": 0.004}}, {"height_ang": -10.7, "role": "the reference", "stands_at_eV": 0.0, "r2SCAN": {"without_the_guest": {"neighbours_ang": "12 Ag at 2.903", "bader_charge_e": 0.0}, "neighbours_ang": "6 Ag at 3.017, 6 Ag at 3.052", "move_off_the_site_ang": 0.0, "bader_charge_e": 1.44}}], "change_in_the_fault's_energy_for_each_percent_of_those_sites_mJ_per_m2": {"about": "It's an estimate for dilute guests spread at random, with no segregation. One part sums the energies on the 6 atomic planes of Ag nearest the fault, and is uncertain by about 0.7, from the reference alone. The other is from the fault's own stress, as each per cent changes the lattice by +0.371%, taken as alike along all axes.", "r2SCAN": -5.7, "its_parts": {"from_the_sites": -8.4, "from_the_lattice": 2.7}}, "relaxation_volume_at_the_reference_from_the_cell's_pressure_r2SCAN_ang3": 19.3, "clean_fault_r2SCAN": {"energy_mJ_per_m2": 103, "expansion_along_the_normal_ang": 0.07, "volume_for_each_site_ang3": 17.36}, "perfect_crystal_r2SCAN": {"space_group": "Fm-3m (225)", "unstrained_cell_to_which_the_indices_refer": {"a_ang": 4.105, "b_ang": 4.105, "c_ang": 4.105, "alpha": 90.0, "beta": 90.0, "gamma": 90.0}, "bulk_modulus_at_fixed_shape_and_sites_GPa": 103}, "structures_r2SCAN": {"about": "The atoms are those nearest the guest, in Å from it, with z along the fault's normal.", "cell_ang": [[8.708, -5.028, 0.0], [0.0, 10.055, 0.0], [0.755, 0.436, 21.407]], "at_a_height_of_-1.22_ang": ["La 0.000 0.000 0.000", "Ag 0.804 -1.321 2.568", "Ag 1.523 -2.583 -0.037", "Ag -0.742 1.357 2.568", "Ag -1.475 2.610 -0.037", "Ag 1.514 2.630 -0.104", "Ag 3.035 -0.004 -0.104", "Ag -1.547 -2.613 -0.093", "Ag -3.036 -0.033 -0.093", "Ag 1.508 -0.869 -2.551", "Ag 0.001 1.740 -2.551", "Ag -1.506 -0.869 -2.559", "Ag -2.133 -1.231 2.368", "Ag 2.185 1.261 2.352", "Ag 0.006 -3.310 -2.432", "Ag -2.863 1.660 -2.432", "Ag 2.874 1.659 -2.462", "Ag -0.677 -3.740 2.375", "Ag -3.578 1.284 2.375", "Ag 3.646 -1.244 2.372", "Ag 0.746 3.779 2.372", "Ag -0.707 -0.408 4.797", "Ag 4.336 2.503 -0.089", "Ag 0.006 -5.006 -0.077", "Ag -4.333 2.508 -0.077", "Ag 2.228 -3.792 2.407", "Ag -2.170 3.826 2.407", "Ag 2.930 -3.355 -2.465", "Ag -1.440 4.215 -2.465", "Ag -4.382 -0.855 -2.485"], "at_the_reference": ["La 0.000 0.000 0.000", "Ag 1.508 2.612 0.000", "Ag 3.016 0.000 0.000", "Ag -1.508 -2.612 0.000", "Ag -3.016 0.000 0.000", "Ag 1.509 -2.613 0.000", "Ag -1.509 2.613 0.000", "Ag 0.001 -1.754 2.498", "Ag 1.519 -0.878 -2.498", "Ag -1.519 0.878 2.498", "Ag -0.001 1.754 -2.498", "Ag 1.518 0.876 2.500", "Ag -1.518 -0.876 -2.500", "Ag 2.875 1.660 -2.373", "Ag -2.875 -1.660 2.373", "Ag 0.000 -3.321 -2.373", "Ag 2.876 -1.660 2.373", "Ag -2.876 1.660 -2.373", "Ag 0.000 3.321 2.373", "Ag 4.354 2.514 0.000", "Ag 0.000 5.028 0.000", "Ag -4.354 2.514 0.000", "Ag 2.927 3.364 2.398", "Ag -4.376 -0.853 -2.398", "Ag 4.376 0.853 2.398", "Ag -2.927 -3.364 -2.398", "Ag 1.450 -4.218 2.398", "Ag 2.928 -3.364 -2.398", "Ag -2.928 3.364 2.398", "Ag -1.450 4.218 -2.398"]}, "run_times": ["r²SCAN relaxation of the perfect crystal, in our DFT code (1 atoms): 11 s on 8 vCPUs (AMD EPYC).", "r²SCAN single points of the perfect crystal, in our DFT code (9 atoms): 43 s on 8 vCPUs (AMD EPYC).", "r²SCAN relaxations and single points along a slip, in our DFT code, 2 runs (9 atoms): 97 to 761 s each on 16 vCPUs (AMD EPYC).", "a search of a guest's sites and forms on the learned potential PET-MAD (108 atoms): 32 s on 16 vCPUs (Intel Xeon).", "r²SCAN runs of the wide cell without a guest, in our DFT code, 2 runs (108 atoms): 64 to 490 s each on 16 vCPUs (AMD EPYC).", "r²SCAN relaxation and single point of a guest at one site, in our DFT code, 5 runs (108 atoms): 1,051 to 3,257 s each on 16 vCPUs (AMD EPYC, Intel Xeon, Intel Xeon 6975P-C).", "PBEsol search for the perfect crystal's volume, in our DFT code (1 atoms): 5 s on 8 vCPUs (AMD EPYC).", "PBEsol single points on r²SCAN's structures, in our DFT code, 3 runs (108 atoms): 447 to 648 s each on 16 vCPUs (AMD EPYC, Intel Xeon).", "RPBE search for the perfect crystal's volume, in our DFT code (1 atoms): 6 s on 8 vCPUs (AMD EPYC).", "RPBE single points on r²SCAN's structures, in our DFT code, 3 runs (108 atoms): 481 to 808 s each on 16 vCPUs (AMD EPYC, Intel Xeon 6975P-C)."]}